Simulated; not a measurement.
{"film": "amorphous InGaZnO₄", "defect": "an oxygen vacancy", "series": "Oxygen vacancies in amorphous InGaZnO₄, from site to site", "method": "Plane-wave PAW DFT in our DFT code, at the one k-point (¼, ¼, ¼) and at the film's own fixed lattice. r²SCAN found the structures, with the middle of a smooth cutoff at 330 eV in the searches and then at 540 eV. HSE06, DD-PBE0 and HISS are single points at those structures, at 510 eV. DD-PBE0 has 1/ε∞ = 0.276 of exact exchange, by the film's calculated ε∞, and HISS is a double range-separated hybrid. An even number of electrons was relaxed without spin, and then tested for a lower magnetic state in r²SCAN, but in the hybrids only at saddles with a narrow gap. \"HSE06, relaxed\" is no single point, but has each structure converged again in HSE06. At each charge DFT relaxed starting structures about the site, and for a full shell that stayed there a learned potential proposed more. The lowest form at the site was taken, which needn't be the lowest in the cell. Where hops were searched, it then settled, step by step, into any lower minimum that it reaches with its electrons kept, either over less than 0.2 eV or, if that minimum is no hop away, by a way no higher than its lowest hop. Values are for the settled form unless they say otherwise. A vacancy lies at that O site of the perfect film which is left over when all O are matched to those by the least movement, so it can move while trapped electrons stay on some of the same metals. An ionised one often settles at another site, and its main level then includes that move. Annealing, which wasn't done, would let an ionised one find lower sites and the glass close up further about it, and so raise its levels. A hop moves an O or H by over 1.5 Å to another site, or changes what an H is bonded to. It keeps any trapped electrons at every minimum and saddle on its way, and in r²SCAN has a barrier back of at least 0.15 eV. Its barrier is r²SCAN's highest saddle over the start, with no zero-point energy or correction for images. Where it has several, those within 0.1 eV of that one were tested too, and some lower ones, as where its prefactor is large. Its rate adds the waiting time over any of them that lengthens the wait by a quarter or more in some method. An untested one may still be the slowest. A rate is along that one way, and counts no time in any minimum but the start. A hop's end may fall further. A single hop may be undone, so these aren't the activation energies of diffusion. Climbing-image nudged elastic bands (NEBs) ran towards the likeliest neighbouring minima. A saddle was sought at each hump, and any that converged was relaxed down both sides, until saddles, or NEBs with no hump, joined the two ends, or a few rounds had run. The lowest hops found are given, with each sort of end in turn. Rates are from harmonic transition-state theory with quantum modes and no thermal expansion, times Skodje and Truhlar's tunnelling factor for a parabolic barrier. A prefactor is one saddle's rate divided by exp(−barrier/kT), so it includes the zero-point energy, which the barrier leaves out. Every method's rate has r²SCAN's prefactor, in which any other mode within 15 cm⁻¹ of zero counts as 15. The modes are the whole cell's, at the lower cutoff. Structures and charges are r²SCAN's. In, Ga and Zn count as bonded to O within 2.65, 2.35 and 2.5 Å, and to H within 2.45, 2.2 and 2.25. A bond to O is broken or made if it passes that by 0.15 Å on both sides. Coordinates are in Å from the O, the vacant site, the H or the middle of two H.", "film's_making": "The film is modelled by 8 cubic, periodic and stoichiometric cells of 168 atoms, with no surface and no hydrogen of their own. A learned potential cooled each from a melt, at 10 K/ps from 1,900 to 700 K, at no pressure. r²SCAN relaxed the cells to zero pressure, though a cube keeps a shear stress of about 1 GPa, and aged them: it put a vacancy (neutral, and +2) or a proton at each O, or a hydride beside each metal atom, relaxed, undid that and relaxed again, and kept any form that was over 0.04 eV lower with no O–O or metal–metal bond. A wider search can still find lower ones. A sputtered or ALD film isn't made so, and its structure may differ.", "known_errors": "At 34 sites r²SCAN's search was repeated with twice the effort and another seed. Of their 50 lowest barriers, 37 stayed within 0.05 eV. The rest moved by a median of 24%, and three several-fold, mostly as the defect began in another form. At the full cutoff and with opposite finite differences, 12 hops' r²SCAN prefactors moved by 0.08 of a decade (root mean square; 20%), but the harmonic approximation itself wasn't tested. Converged again in cells eight times as large, in r²SCAN at the lower cutoff, 61 barriers moved by 0.10 eV (root mean square; 12% of their mean), and most where the defect rearranges the film widely. Nine more had saddles whose filled level lay over r²SCAN's conduction edge or within 0.3 eV of it, and at least four of those ionised. Even with their electrons kept at the defect, the nine fell by 25% on average (17% in HSE06 at those structures), and two by over 75%. At the same structures, 31 r²SCAN barriers differed in VASP by 0.05 eV (root mean square; 6%). Against the RPA at the same structures, 36 barriers of defects with H were on average 12% lower in r²SCAN, and 7 to 8% in HSE06 and DD-PBE0, while HISS's scattered by 12%. For 24 of bare vacancies, the root mean square difference was 5% in HSE06 and DD-PBE0, 10% in r²SCAN and 14% in HISS. ", "lab_check": "We found no measured barrier or rate that is known to be this defect's, so these values are unchecked. Models of films' anneals and transistors' drift that were built on like calculations have missed their tests against measurements.", "cell": {"atoms": "In24 Ga24 Zn24 O96", "side_Å": 12.84, "film's_density_g/cm³": 5.84}, "site": "cell 5, site 152 (InGaZn), an O that was chosen at random, apart from its cell's others", "charges": [{"charge": "+2", "start": {"vacant_O_site_in_the_perfect_film": {"its_metals_(and_how_many_O_each_has)": "Ga at 1.89 Å (5 O), Zn at 2.02 Å (5 O), In at 2.18 Å (6 O)", "Bader_charge_e": -1.3, "electron's_potential_energy_over_the_mean_at_O_eV": 0.31}}, "search": "14 relaxations at neighbouring places, 38 NEBs and 41 saddles", "hops": [{"hop": "the vacancy moves", "saddles_on_the_way": 1, "film's_change": {"furthest_move": "O by 1.86 Å", "move_over_0.5_Å": "2 O and 1 In", "bonds_broken": "3 In–O, 1 Ga–O and 2 Zn–O", "bonds_made": "4 In–O and 1 Ga–O"}, "saddle": {"its_unstable_mode_moves_most": "O", "moving_O's_metals": "Ga at 1.79 Å (4 O), Ga at 1.92 Å (5 O)", "atoms_within_3.5_Å_of_the_moving_O_xyz": "O 0.00 0.00 0.00; Ga -0.30 -0.75 1.60; Ga 0.01 1.74 -0.81; O 1.23 0.93 -2.02; In 2.42 -0.41 -1.04; In -2.27 -0.59 -1.45; O -1.66 1.54 -1.65; O -0.05 -2.86 -0.26; O -0.87 2.66 0.74; O -0.72 0.53 2.87; O -1.83 -1.78 1.92; O 0.89 -2.10 2.27; O 2.90 -1.80 0.39; Ga 1.55 -3.02 0.68", "imaginary_wavenumber_cm⁻¹": 132}, "end": {"metals_about_the_emptied_site": "In2Ga2"}, "end_over_the_start_eV": {"r²SCAN": 0.26, "HSE06": 0.23, "DD-PBE0": 0.22, "HISS": 0.14, "HSE06, relaxed": 0.23}, "barrier_eV": {"r²SCAN": 0.53, "HSE06": 0.53, "DD-PBE0": 0.52, "HISS": 0.44, "HSE06, relaxed": 0.52}, "barrier's_range_across_methods": {"eV": 0.09, "percent_of_their_mean": 18}, "repeats": [{"method": "Exact exchange with RPA correlation in our DFT code, on r²SCAN's orbitals, with a screening cutoff of 200 eV and at the same k-point and structures. The program warns of so coarse a mesh, but in one InGaZnO₄ cell a 2×2×2 one moved a level and two barriers by under 0.01 eV (about 1% of a barrier).", "barrier_eV": 0.6}], "zero-point_change_eV": 0.05, "rates": {"100 °C": {"prefactor_THz": 0.17, "log10_of_the_rate_per_second": {"r²SCAN": 4.0, "HSE06": 4.1, "DD-PBE0": 4.2, "HISS": 5.3, "HSE06, relaxed": 4.2}, "range_in_decades": 1.2}, "250 °C": {"prefactor_THz": 0.21, "log10_of_the_rate_per_second": {"r²SCAN": 6.2, "HSE06": 6.2, "DD-PBE0": 6.3, "HISS": 7.1, "HSE06, relaxed": 6.3}, "range_in_decades": 0.9}, "400 °C": {"prefactor_THz": 0.24, "log10_of_the_rate_per_second": {"r²SCAN": 7.4, "HSE06": 7.4, "DD-PBE0": 7.5, "HISS": 8.1, "HSE06, relaxed": 7.4}, "range_in_decades": 0.7}}}, {"hop": "the vacancy moves", "saddles_on_the_way": 2, "at_the_highest": "a rearrangement on the way", "film's_change": {"furthest_move": "O by 2.34 Å", "move_over_0.5_Å": "3 O, 1 Ga, 2 Zn and 1 In", "bonds_broken": "1 In–O, 2 Ga–O and 2 Zn–O", "bonds_made": "3 In–O, 3 Ga–O and 2 Zn–O"}, "saddle": {"its_unstable_mode_moves_most": "O", "moving_O's_metals": "Ga at 1.90 Å (4 O), In at 2.05 Å (5 O)", "atoms_within_3.5_Å_of_the_moving_O_xyz": "O 0.00 0.00 0.00; Ga -1.85 -0.05 0.47; In 0.85 0.36 -1.83; Ga -0.31 -2.47 -0.01; O -0.64 -1.79 1.65; Zn 1.05 1.58 1.83; O -1.76 -2.11 -1.06; O 2.47 -0.03 1.71; O -2.71 0.92 -0.94; O -2.22 1.10 1.92; O -0.69 1.35 -2.77; In 1.13 -1.42 2.67; O 0.39 -1.52 -2.86; O 0.27 0.50 3.29; O 1.80 2.41 -1.77", "imaginary_wavenumber_cm⁻¹": 151}, "end": {"metals_about_the_emptied_site": "InGaZn"}, "end_over_the_start_eV": {"r²SCAN": -0.39, "HSE06": -0.39, "DD-PBE0": -0.4, "HISS": -0.46, "HSE06, relaxed": -0.39}, "barrier_eV": {"r²SCAN": 0.66, "HSE06": 0.63, "DD-PBE0": 0.62, "HISS": 0.59, "HSE06, relaxed": 0.63}, "barrier's_range_across_methods": {"eV": 0.07, "percent_of_their_mean": 11}, "zero-point_change_eV": 0.01, "rates": {"100 °C": {"prefactor_THz": 4.7, "log10_of_the_rate_per_second": {"r²SCAN": 3.8, "HSE06": 4.1, "DD-PBE0": 4.3, "HISS": 4.8, "HSE06, relaxed": 4.2}, "range_in_decades": 0.9}, "250 °C": {"prefactor_THz": 5.1, "log10_of_the_rate_per_second": {"r²SCAN": 6.4, "HSE06": 6.6, "DD-PBE0": 6.7, "HISS": 7.1, "HSE06, relaxed": 6.6}, "range_in_decades": 0.7}, "400 °C": {"prefactor_THz": 5.4, "log10_of_the_rate_per_second": {"r²SCAN": 7.8, "HSE06": 8.0, "DD-PBE0": 8.1, "HISS": 8.3, "HSE06, relaxed": 8.0}, "range_in_decades": 0.5}}}, {"hop": "the vacancy moves", "saddles_on_the_way": 2, "film's_change": {"furthest_move": "O by 3.08 Å", "move_over_0.5_Å": "6 O and 1 Zn", "bonds_broken": "2 In–O and 1 Ga–O", "bonds_made": "1 In–O, 1 Ga–O and 1 Zn–O"}, "saddle": {"its_unstable_mode_moves_most": "O", "moving_O's_metals": "Zn at 1.91 Å (5 O), In at 2.05 Å (5 O)", "atoms_within_3.5_Å_of_the_moving_O_xyz": "O 0.00 0.00 0.00; Zn 0.31 0.07 1.88; In 0.14 -1.44 -1.45; O -0.97 0.01 -2.51; Ga -2.25 0.87 -1.45; In 2.55 1.32 -0.03; O -0.95 1.75 2.32; O 1.85 1.56 1.92; O 1.17 2.83 -0.45; O 1.81 -1.64 1.93; Ga -2.65 -1.70 0.82; O 0.72 -3.15 -0.43; O -3.11 -0.83 -0.76", "imaginary_wavenumber_cm⁻¹": 165}, "end": {"metals_about_the_emptied_site": "In3Ga"}, "end_over_the_start_eV": {"r²SCAN": -0.43, "HSE06": -0.43, "DD-PBE0": -0.42, "HISS": -0.4, "HSE06, relaxed": -0.43}, "barrier_eV": {"r²SCAN": 0.77, "HSE06": 0.85, "DD-PBE0": 0.87, "HISS": 0.92, "HSE06, relaxed": 0.83}, "barrier's_range_across_methods": {"eV": 0.15, "percent_of_their_mean": 18}, "zero-point_change_eV": -0.04, "other_saddles_that_slow_it": [{"over_r²SCAN's_highest_eV": {"r²SCAN": -0.08, "HSE06": -0.15, "DD-PBE0": -0.17, "HISS": -0.23}, "imaginary_wavenumber_cm⁻¹": 143, "zero-point_change_eV": -0.01, "prefactor_THz": {"100 °C": 29.0, "250 °C": 31.0, "400 °C": 31.0}}], "rates": {"100 °C": {"prefactor_THz": 530.0, "log10_of_the_rate_per_second": {"r²SCAN": 3.9, "HSE06": 3.2, "DD-PBE0": 2.9, "HISS": 2.3, "HSE06, relaxed": 3.4}, "range_in_decades": 1.6}, "250 °C": {"prefactor_THz": 520.0, "log10_of_the_rate_per_second": {"r²SCAN": 6.7, "HSE06": 6.4, "DD-PBE0": 6.2, "HISS": 5.8, "HSE06, relaxed": 6.5}, "range_in_decades": 0.9}, "400 °C": {"prefactor_THz": 520.0, "log10_of_the_rate_per_second": {"r²SCAN": 8.2, "HSE06": 8.0, "DD-PBE0": 7.9, "HISS": 7.7, "HSE06, relaxed": 8.1}, "range_in_decades": 0.5}}, "notes": ["Its rates count the other saddle given too, while the barrier and the prefactor beside them are those of r²SCAN's highest alone. A height over it is from single points at both saddles, as the search left them, with spin tested only at a narrow gap. Relaxed HSE06 takes HSE06's."]}]}, {"charge": "0", "start": {"vacant_O_site_in_the_perfect_film": {"its_metals_(and_how_many_O_each_has)": "Ga at 1.89 Å (5 O), Zn at 2.02 Å (5 O), In at 2.18 Å (6 O)", "Bader_charge_e": -1.3, "electron's_potential_energy_over_the_mean_at_O_eV": 0.31}, "trapped_electrons": {"of_the_highest_filled_level": "Ga with 4 O has 24% (and gains 0.71 e), In with 5 O has 11% (and gains 0.32 e)", "closest_of_those_metals": "Ga–In at 3.27 Å, against 3.48 in the perfect film"}}, "search": "15 relaxations at neighbouring places, 11 NEBs and 11 saddles", "ionising": "It can give electrons to the conduction band. In r²SCAN the lowest such way found has its top 0.02 eV over the start. That is only an upper bound, and has no rate, since the band lies well over its true edge at this k-point.", "hops": "None with a converged saddle and its electrons trapped all the way was found within about 3.5 eV, which doesn't show that there is none."}], "note_on_the_runs": "A run of rough relaxations has up to four, with the time of all and the steps of the longest.", "run_times": ["rough r²SCAN relaxations of a search, in our DFT code, 8 runs (167 atoms): 131 to 329 s each on 8 vCPUs (AMD EPYC, Intel Xeon).", "rough r²SCAN bands, with their saddles and descents, in our DFT code, 49 runs (167 atoms): 151 to 1,293 s each on 8 vCPUs (AMD EPYC, Intel Xeon).", "r²SCAN saddle search and single point, in our DFT code, 4 runs (167 atoms): 236 to 458 s each on 8 vCPUs (AMD EPYC).", "single points in HSE06, DD-PBE0, HISS, with the search for lower states, in our DFT code, 3 runs (167 atoms): 39 to 48 s each on one H100.", "HSE06 saddle search and single point, in our DFT code, 3 runs (167 atoms): 30 to 61 s each on one H200.", "r²SCAN relaxation and single point, in our DFT code, 3 runs (167 atoms): 223 to 280 s each on 8 vCPUs (AMD EPYC).", "HSE06 relaxation and single point, in our DFT code, 2 runs (167 atoms): 23 to 27 s each on one H200.", "the whole cell's rough r²SCAN force constants, by finite differences, in our DFT code, 3 runs (167 atoms): 156 to 186 s each on one H200.", "the whole cell's rough r²SCAN force constants, by finite differences, in our DFT code, 3 runs (167 atoms): 169 to 183 s each on one H100.", "single points in HSE06, DD-PBE0, HISS, with the search for lower states, in our DFT code, 3 runs (167 atoms): 36 to 52 s each on one H200.", "HSE06 relaxation and single point, in our DFT code (167 atoms): 21 s on one H100.", "single point with r²SCAN, then the RPA, in our DFT code, 2 runs (167 atoms): 82 to 83 s each on one H200.", "single points in r²SCAN, HSE06, DD-PBE0, HISS, with the search for lower states, in our DFT code, 4 runs (167 atoms): 42 to 59 s each on one H100."]}